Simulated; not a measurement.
{"reaction": "WF6 + cyclo[OSiH2OSiH2OSiH2OSiH2] → W(OSiH2OSiH2OSiH2OSiH2F)F5", "site": "cyclo[OSiH2OSiH2OSiH2OSiH2] stands for a siloxane ring of four Si. The surface is silica.", "what": "Exchange, which opens the ring. It breaks W–F and Si–O, and makes W–O and Si–F.", "about": "In area-selective deposition, unwanted growth often starts at a few sites or flaws of the surface that should stay bare. This is one first reaction at such a site, of a precursor, a fragment of one, an inhibitor, a co-reactant or a by-product. The second reactant is a small molecule that stands for one site of a surface, and its other groups only cap the bonds that would go on into the solid. It's free in the gas, so it lacks the solid's stiffness, crowding and neighbouring sites, and a cap that bends round and binds can set a value or a trend. Each molecule is taken as a monomer, though some dimerise, as many of Al's do. The entropies and rates are those of two free molecules, so they don't give a chance of sticking to a surface. The reaction was listed by rule, so the same pair may react faster in another way, and its molecules may never have been made. A complex may be held by a cap, and needn't be the lowest. Formulas show which atoms were joined at the start, and no multiple bonds.", "method": {"program": "PySCF 2.15.1, in Gaussian basis sets with density fitting. Elements beyond Kr have scalar-relativistic core potentials, and lighter ones no relativity.", "search": "The learned potential OrbMol-v2 searched each molecule's shapes, conformers and spins. It sought the path from random guesses with the bonds half made, and by drawing the free molecules together, and followed each saddle down on both sides. Isomers of one complex are taken to interconvert freely.", "structures": "The lowest few forms of each molecule and the lowest path's saddles were relaxed in ωB97X-D3(BJ), in def2-TZVP with def2-SVP on C and H. So were that path's intermediates, and the reactants' complex and the deepest one where the potential binds them by over 34 kJ/mol, in one whole spin. That functional also gave the harmonic vibrations (by finite differences), the dipoles, the Mayer bond orders and the Hirshfeld charges, whose free atoms are spherical, spin-restricted Hartree–Fock ones.", "energies": "Single points on those structures in def2-TZVPD, with no counterpoise correction. ωB97M-V is the main method, and each molecule has the spin that is lowest in it. Open shells are unrestricted, and so is a singlet saddle, pair's complex or molecule with a partly filled d shell, where ωB97X-D3(BJ) finds that lower. Those states were tested for stability only in that functional, from which the others start. The d⁰ molecules of Cr, Ru and Os were tested too, unless a doubt says otherwise, but are taken as open shells only where all four functionals prefer that by 8 kJ/mol or more, since exact exchange favours it. Other singlet molecules are restricted and untested. r²SCAN has no exact exchange, and usually puts barriers too low. Spin–orbit coupling is left out, but for the levels of free O, OH and halogen atoms, which are from separate first-order PBE0 runs in our DFT code.", "thermal_terms": "Ideal gases at 1 bar, of rigid rotors with unscaled harmonic vibrations, each in one conformer. The entropy of modes under about 100 cm⁻¹ is damped by Grimme's formula. All the methods share these terms.", "rates": "Transition-state theory from the free reactants over each saddle, with Eckart's tunnelling. That is in series with their meeting, as hard spheres 5 Å across, and with the products' parting, by detailed balance with such a meeting (or for a single product, with its falling apart at kT/h). They're forward rates, in the limit of high pressure, with any complex in a steady state. An error of 10 kJ/mol changes one eightfold at 300 °C. The shared entropies' error can be tenfold too, and isn't in the spread."}, "known_errors": ["Against measurements on small molecules, ωB97M-V missed three of our five marks. Its reaction enthalpies are off by 7 kJ/mol on average (8%) in 27 cases with no transition metal, which passed, and by 20 (24%) in 14 with one, which missed. Its 16 rates of abstraction are off threefold on average, which passed. Its 12 other rates are off twentyfold, and their changes between like cases by 106%, which missed. The worst are its only two of transition metals: Ti(NMe2)4 with NH3 is ten million times too slow, for no known reason, and Fe(CO)4 with H2, which changes spin, 20,000 times too fast. Its 20 activation energies are off by 7 kJ/mol (42%), which missed. In that order CCSD(T), which lacks that Ti case, is off by 6%, 16%, elevenfold, eightfold and 21%. Four more cases have no calculated rate. Nearly all the rates are of silanes and germanes, and none is of Mo, W, Ru, Rh or Ir, nor of an exchange between centres, a silylation, an addition to an oxo or a transfer of O.", "In 47 random cases with a rate, most of them small, a separate search from other random starts gave one over ten times higher in 1 (2%), by 300,000 times, and over ten times lower in 2.", "DFT refines only the potential's lowest saddle for a stage, unless that fails. ", "No site's model was checked against a measurement on a surface. So a small difference between two sites may be chance."], "molecules": {"WF6": {"spin": "singlet", "reacting_bonds": ["W–F 1.84 Å, order 1.09"], "charges_e": ["W +0.99"], "dipole_D": 0.0, "symmetry_number": 24}, "cyclo[OSiH2OSiH2OSiH2OSiH2]": {"spin": "singlet", "reacting_bonds": ["Si–O 1.63 Å, order 1.12"], "charges_e": ["Si +0.50"], "dipole_D": 0.0, "symmetry_number": 4}, "W(OSiH2OSiH2OSiH2OSiH2F)F5": {"spin": "singlet", "reacting_bonds": ["W–O 1.81 Å, order 1.29", "Si–F 1.61 Å, order 1.02"], "charges_e": ["W +0.97", "Si +0.49"], "dipole_D": 3.32, "symmetry_number": 1}}, "the_parted_bond_in_the_product": "W–F 3.66 Å, order 0.00", "reaction_enthalpy_at_298_K_kJ_mol": {"ωB97M-V": -57.1, "PW6B95-D3(BJ)": -68.1, "PBE0-D3(BJ)": -57.1, "r²SCAN-D4": -54.0, "range": "14.1 kJ/mol, 24% of their mean size", "signs": "agree"}, "of_which_zero_point_kJ_mol": 2.6, "reaction_entropy_at_298_K_J_mol_K": -142.4, "ωB97M-V_reaction_free_energy_at_1_bar_kJ_mol": {"100 °C": -2.7, "200 °C": 13.0, "300 °C": 28.7, "400 °C": 44.4}, "paths": [{"whole_spin": "singlet", "tries": 128, "path": "The lowest found. A lower one may exist.", "stages": [{"saddle_between": "the reactants' complex and the product, by descents on the potential, whose saddle is like this one", "imaginary_mode_cm-1": "129i", "enthalpy_over_the_free_reactants_at_298_K_kJ_mol": {"ωB97M-V": 69.9, "PW6B95-D3(BJ)": 63.9, "PBE0-D3(BJ)": 78.1, "r²SCAN-D4": 72.1, "range": "14.2 kJ/mol, 20% of their mean size", "signs": "agree"}, "of_which_zero_point_kJ_mol": 7.2, "entropy_at_298_K_J_mol_K": -192.5, "parting": ["W–F 2.11 Å, order 0.46", "Si–O 1.90 Å, order 0.57"], "forming": ["W–O 2.03 Å, order 0.68", "Si–F 1.81 Å, order 0.60"], "charge_on_the_first_reactants_atoms_e": 0.02, "structure_Å": "W 0.00 0.00 0.00; F 0.60 -1.51 -0.94; F -0.88 -1.42 0.78; F 1.12 0.04 1.45; F -1.39 0.83 0.89; F 0.36 2.08 0.01; F -0.92 0.43 -1.54; O 0.92 0.96 -4.52; Si 1.30 -0.62 -4.34; H 0.08 -1.35 -3.93; H 1.87 -1.15 -5.60; O 2.45 -0.79 -3.18; Si 2.90 -0.32 -1.70; H 3.15 -1.47 -0.83; H 4.07 0.58 -1.75; O 1.67 0.61 -0.98; Si 1.76 2.51 -1.05; H 1.10 3.84 -1.14; H 2.92 2.59 -0.16; O 2.20 2.35 -2.64; Si 1.54 2.42 -4.14; H 0.43 3.40 -4.16; H 2.62 2.77 -5.08"}]}], "rates": {"°C": [100, 200, 300, 400], "log10_rate_constant_cm3_per_molecule_and_s": {"ωB97M-V": [-26.3, -24.0, -22.5, -21.5], "PW6B95-D3(BJ)": [-25.4, -23.4, -22.0, -21.0], "PBE0-D3(BJ)": [-27.4, -24.9, -23.3, -22.1], "r²SCAN-D4": [-26.6, -24.3, -22.7, -21.6], "range": [2.0, 1.5, 1.3, 1.1]}, "ωB97M-V_log10_chance_per_collision": [-16.6, -14.4, -12.9, -11.9], "ωB97M-V_limited_at_300_°C_by": "a saddle", "ωB97M-V_tunnelling_factor_at_the_highest_saddle": [1.0, 1.0, 1.0, 1.0]}, "doubts": ["Some of these results are doubtful; see the notes after them."], "notes_on_the_results": {"doubts": ["On the potential the singlet saddle's descent towards the reactants stops in a strained form, about 28 kJ/mol over them. The way between the two wasn't sought, so the barrier may be higher."]}, "run_times": ["search over shapes, conformers and spins, with the learned potential OrbMol-v2, 3 runs (7 to 23 atoms): 21 to 181 s each on 4 vCPUs (Intel Xeon).", "ωB97X-D3(BJ) relaxations and vibrations, and single points in four functionals, in PySCF (7 atoms): 278 s on 8 vCPUs (AMD EPYC).", "ωB97X-D3(BJ) relaxations and vibrations, and single points in four functionals, in PySCF (16 atoms): 630 s on 16 vCPUs (AMD EPYC).", "ωB97X-D3(BJ) relaxations and vibrations, and single points in four functionals, in PySCF (23 atoms): 6,257 s on 32 vCPUs (AMD EPYC).", "search for a reaction's path, with the learned potential OrbMol-v2, 2 runs (23 atoms): 1,015 to 1,104 s each on 16 vCPUs (AMD EPYC).", "ωB97X-D3(BJ) saddle search and vibrations, and single points in four functionals, in PySCF (23 atoms): 4,560 s on 32 vCPUs (Intel Xeon)."]}